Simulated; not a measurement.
{"formula": "Y2MoSiO8", "space_group": "I-4", "property": "elastic stiffness", "method": {"name": "r²SCAN, from the stresses under strains of about 1% with the atoms relaxed, at 0 K", "program": "dft", "known_error": "In our tests of r²SCAN on semiconductors and insulators without moments, the bulk modulus was typically 6% from the measured one (167 crystals), and the shear modulus 4%, mostly too high (57)."}, "notes": ["The constants are the independent ones, in Voigt's notation, with x along a and y in the plane of a and b.", "The remaining notes are on the crystal's structure and ground state.", "The gap in r²SCAN is typically 20 to 30% too narrow, by our tests."], "structure": {"cell": {"a": 5.032, "c": 11.001}, "sites": [["Y", "2a", 0, 0, 0], ["Y", "2c", 0, 0.5, 0.25], ["Mo", "2b", 0, 0, 0.5], ["Si", "2d", 0, 0.5, 0.75], ["O", "8g", 0.1493, 0.2674, 0.4195], ["O", "8g", 0.1564, 0.7283, 0.8323]], "relaxed_in": "r²SCAN", "starting_structure": "a guess, made by putting other elements into another crystal's structure, and relaxing or resizing it with learned potentials"}, "values": {"bulk_modulus_GPa": null, "shear_modulus_GPa": null, "young_modulus_GPa": null, "poisson_ratio": null, "elastically_stable": false, "elastic_constants_GPa": {"C11": 246, "C12": 173, "C13": 100, "C33": 246, "C44": 24.9, "C66": 49.9, "C16": 60.2}, "density_g_per_cm3": 5.12}, "ground_state": {"method": "r²SCAN", "program": "dft", "energy_above_hull_meV_per_atom": 0, "magnetic_order": "none"}, "notes_on_the_results": {"notes": ["The crystal is mechanically unstable, and has no moduli: a strain in the proportions ε₁ = −0.6, ε₂ = 0.6, ε₆ = 1 lowers its energy."]}, "run_times": {"this_property": ["r²SCAN relaxation in a fixed cell for the elastic constants, 4 runs (12 atoms, 128 k-points): from 13 s to 21 s (both of those: 6 steps) on 16 vCPUs (AMD EPYC), summing to 73 s.", "r²SCAN relaxation in a fixed cell for the elastic constants (12 atoms, 128 k-points, 1 step): 11 s on 4 vCPUs (AMD EPYC).", "Together these used 20 vCPU-minutes."]}}